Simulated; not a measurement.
{"series": "Diffusion of B along grain boundaries of Au (fcc)", "what_changes": "the boundary", "about": "These values are gathered from the members' own records, and the series may have further members that aren't given here. A pair of members is compared in the methods that have both. The methods disagree on it if two put it in opposite orders, each by more than any stated margin, and it's otherwise too close to tell if one is within that margin. Signs are counted likewise. A percentage is null where the mean size is within the margin. Agreement between methods doesn't show that they're right.", "quantities": [{"quantity": "activation energy in the easiest direction, in eV", "methods_and_checks": ["r²SCAN forms and saddles in the DFT code, from a learned potential's search, with the other methods as single points on those structures, scaled to their own lattices. They're at 0 K, with one defect in a small periodic cell. Each activation energy counts from the lowest state in its own cell, so a boundary that binds the mover can have a higher one than the crystal and still carry more. H, B, C, N and O were made to travel only as interstitials. This sort missed its lab check, of activation energies in metals. Differences between guests in one metal were off by 0.41 eV, or 148% of their measured size. Differences between metals' self-diffusion were off by 0.50 eV, or 54% of their measured size. Most guests' measurements are of the triple product, which includes segregation, and were compared with the route's top over the guest in the perfect crystal. The median of three of our higher-energy boundaries stood for a polycrystal. Each was taken in its easiest direction, though a real polycrystal needs the harder ones too."], "members": [{"member": "Σ11 (113)[1-10] symmetric tilt boundary", "note": "For B as an interstitial, at the boundary: at its highest point along [1-10] the two sides have sheared by 0.6 Å, which one defect couldn't do to a wide boundary, so that barrier may depend on the cell's width.", "r²SCAN": 0.48, "PBEsol": 0.65, "RPBE": 0.42}, {"member": "Σ5 (210)[001] symmetric tilt boundary", "r²SCAN": 0.3, "PBEsol": 0.32, "RPBE": 0.28}, {"member": "Σ5 (310)[001] symmetric tilt boundary", "r²SCAN": 0.23, "PBEsol": 0.32, "RPBE": 0.18}], "agreement": {"margin": 0.05, "all methods": {"on_each_member's_sign": {"agree": 3, "disagree": 0}, "on_each_pair's_order": {"agree": 2, "disagree": 0, "too_close_to_tell": 1}}, "PBEsol against r²SCAN": {"on_each_member's_sign": {"agree": 3, "disagree": 0}, "on_each_pair's_order": {"agree": 2, "disagree": 0, "too_close_to_tell": 1}, "mean_difference": 0.0933, "mean_absolute_difference_as_percent_of_the_mean_size": 27.7, "mean_absolute_difference_in_changes_between_members_as_percent_of_their_mean_size": 60.0}, "RPBE against r²SCAN": {"on_each_member's_sign": {"agree": 3, "disagree": 0}, "on_each_pair's_order": {"agree": 3, "disagree": 0}, "mean_difference": -0.0433, "mean_absolute_difference_as_percent_of_the_mean_size": 12.9, "mean_absolute_difference_in_changes_between_members_as_percent_of_their_mean_size": 16.0}}}, {"quantity": "segregation energy of the lowest state, in eV (negative where it's bound)", "methods_and_checks": ["r²SCAN forms and saddles in the DFT code, from a learned potential's search, with the other methods as single points on those structures, scaled to their own lattices. They're at 0 K, with one defect in a small periodic cell. Each activation energy counts from the lowest state in its own cell, so a boundary that binds the mover can have a higher one than the crystal and still carry more. H, B, C, N and O were made to travel only as interstitials. This sort missed its lab check, of activation energies in metals. Differences between guests in one metal were off by 0.41 eV, or 148% of their measured size. Differences between metals' self-diffusion were off by 0.50 eV, or 54% of their measured size. Most guests' measurements are of the triple product, which includes segregation, and were compared with the route's top over the guest in the perfect crystal. The median of three of our higher-energy boundaries stood for a polycrystal. Each was taken in its easiest direction, though a real polycrystal needs the harder ones too."], "members": [{"member": "Σ11 (113)[1-10] symmetric tilt boundary", "note": "For B as an interstitial, at the boundary: at its highest point along [1-10] the two sides have sheared by 0.6 Å, which one defect couldn't do to a wide boundary, so that barrier may depend on the cell's width.", "r²SCAN": -0.41, "PBEsol": -0.55, "RPBE": -0.29}, {"member": "Σ5 (210)[001] symmetric tilt boundary", "r²SCAN": -0.71, "PBEsol": -0.82, "RPBE": -0.54}, {"member": "Σ5 (310)[001] symmetric tilt boundary", "r²SCAN": -0.71, "PBEsol": -0.87, "RPBE": -0.51}], "agreement": {"margin": 0.05, "all methods": {"on_each_member's_sign": {"agree": 3, "disagree": 0}, "on_each_pair's_order": {"agree": 2, "disagree": 0, "too_close_to_tell": 1}}, "PBEsol against r²SCAN": {"on_each_member's_sign": {"agree": 3, "disagree": 0}, "on_each_pair's_order": {"agree": 2, "disagree": 0, "too_close_to_tell": 1}, "mean_difference": -0.137, "mean_absolute_difference_as_percent_of_the_mean_size": 22.4, "mean_absolute_difference_in_changes_between_members_as_percent_of_their_mean_size": 16.7}, "RPBE against r²SCAN": {"on_each_member's_sign": {"agree": 3, "disagree": 0}, "on_each_pair's_order": {"agree": 2, "disagree": 0, "too_close_to_tell": 1}, "mean_difference": 0.163, "mean_absolute_difference_as_percent_of_the_mean_size": 26.8, "mean_absolute_difference_in_changes_between_members_as_percent_of_their_mean_size": 26.7}}}, {"quantity": "activation energy in the easiest direction less the perfect crystal's, in eV", "methods_and_checks": ["r²SCAN forms and saddles in the DFT code, from a learned potential's search, with the other methods as single points on those structures, scaled to their own lattices. They're at 0 K, with one defect in a small periodic cell. Each activation energy counts from the lowest state in its own cell, so a boundary that binds the mover can have a higher one than the crystal and still carry more. H, B, C, N and O were made to travel only as interstitials. This sort missed its lab check, of activation energies in metals. Differences between guests in one metal were off by 0.41 eV, or 148% of their measured size. Differences between metals' self-diffusion were off by 0.50 eV, or 54% of their measured size. Most guests' measurements are of the triple product, which includes segregation, and were compared with the route's top over the guest in the perfect crystal. The median of three of our higher-energy boundaries stood for a polycrystal. Each was taken in its easiest direction, though a real polycrystal needs the harder ones too."], "members": [{"member": "Σ11 (113)[1-10] symmetric tilt boundary", "note": "For B as an interstitial, at the boundary: at its highest point along [1-10] the two sides have sheared by 0.6 Å, which one defect couldn't do to a wide boundary, so that barrier may depend on the cell's width.", "r²SCAN": -0.12, "PBEsol": -0.1, "RPBE": -0.16}, {"member": "Σ5 (210)[001] symmetric tilt boundary", "r²SCAN": -0.31, "PBEsol": -0.43, "RPBE": -0.31}, {"member": "Σ5 (310)[001] symmetric tilt boundary", "r²SCAN": -0.37, "PBEsol": -0.44, "RPBE": -0.41}], "agreement": {"margin": 0.05, "all methods": {"on_each_member's_sign": {"agree": 3, "disagree": 0}, "on_each_pair's_order": {"agree": 2, "disagree": 0, "too_close_to_tell": 1}}, "PBEsol against r²SCAN": {"on_each_member's_sign": {"agree": 3, "disagree": 0}, "on_each_pair's_order": {"agree": 2, "disagree": 0, "too_close_to_tell": 1}, "mean_difference": -0.0567, "mean_absolute_difference_as_percent_of_the_mean_size": 26.2, "mean_absolute_difference_in_changes_between_members_as_percent_of_their_mean_size": 56.0}, "RPBE against r²SCAN": {"on_each_member's_sign": {"agree": 3, "disagree": 0}, "on_each_pair's_order": {"agree": 3, "disagree": 0}, "mean_difference": -0.0267, "mean_absolute_difference_as_percent_of_the_mean_size": 10.0, "mean_absolute_difference_in_changes_between_members_as_percent_of_their_mean_size": 16.0}}}, {"quantity": "activation energy of that mover's dilute flux in the easiest direction less the perfect crystal's, in eV (with the segregation energy counted)", "methods_and_checks": ["r²SCAN forms and saddles in the DFT code, from a learned potential's search, with the other methods as single points on those structures, scaled to their own lattices. They're at 0 K, with one defect in a small periodic cell. Each activation energy counts from the lowest state in its own cell, so a boundary that binds the mover can have a higher one than the crystal and still carry more. H, B, C, N and O were made to travel only as interstitials. This sort missed its lab check, of activation energies in metals. Differences between guests in one metal were off by 0.41 eV, or 148% of their measured size. Differences between metals' self-diffusion were off by 0.50 eV, or 54% of their measured size. Most guests' measurements are of the triple product, which includes segregation, and were compared with the route's top over the guest in the perfect crystal. The median of three of our higher-energy boundaries stood for a polycrystal. Each was taken in its easiest direction, though a real polycrystal needs the harder ones too."], "members": [{"member": "Σ11 (113)[1-10] symmetric tilt boundary", "note": "For B as an interstitial, at the boundary: at its highest point along [1-10] the two sides have sheared by 0.6 Å, which one defect couldn't do to a wide boundary, so that barrier may depend on the cell's width.", "r²SCAN": -0.53, "PBEsol": -0.65, "RPBE": -0.45}, {"member": "Σ5 (210)[001] symmetric tilt boundary", "r²SCAN": -1.01, "PBEsol": -1.25, "RPBE": -0.85}, {"member": "Σ5 (310)[001] symmetric tilt boundary", "r²SCAN": -1.09, "PBEsol": -1.31, "RPBE": -0.91}], "agreement": {"margin": 0.05, "all methods": {"on_each_member's_sign": {"agree": 3, "disagree": 0}, "on_each_pair's_order": {"agree": 3, "disagree": 0}}, "PBEsol against r²SCAN": {"on_each_member's_sign": {"agree": 3, "disagree": 0}, "on_each_pair's_order": {"agree": 3, "disagree": 0}, "mean_difference": -0.193, "mean_absolute_difference_as_percent_of_the_mean_size": 22.1, "mean_absolute_difference_in_changes_between_members_as_percent_of_their_mean_size": 21.4}, "RPBE against r²SCAN": {"on_each_member's_sign": {"agree": 3, "disagree": 0}, "on_each_pair's_order": {"agree": 3, "disagree": 0}, "mean_difference": 0.14, "mean_absolute_difference_as_percent_of_the_mean_size": 16.0, "mean_absolute_difference_in_changes_between_members_as_percent_of_their_mean_size": 17.9}}}]}